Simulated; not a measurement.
{"material": "P4/nmm LaOF(001) on I4/mmm Na₄OI₂(001)", "family": "junctions of semiconductors and insulators", "design": {"substrate": "Na4OI2", "film": "LaOF", "fit": 1}, "method": "One abrupt interface between two stoichiometric slabs in vacuum, at 0 K, with the film strained to the substrate. Indices are on the axes of each space group's standard setting. Each crystal was relaxed beforehand in r²SCAN+rVV10 in VASP. The learned potential PET-MAD ranked its faces and endings, and with D3 chose the arrangement, and but for magnetic metals and some other magnets set the film's thinning and inner displacements and each slab's far face, which DFT holds as they are. r²SCAN+rVV10 in our DFT code (PAW, 480 eV, dipole correction) relaxed up to 6 Å on each side of the interface, and the same atoms of each slab alone, for up to three pairs of endings. The values are those of the pair with the highest work of separation less the cost of its two cuts, which is the potential's less what the bare slabs gain in DFT. Band edges are those of the unstrained bulk crystals in HSE06, plus any spin–orbit shift from r²SCAN in VASP, lined up by the atoms' potentials in each slab's middle, and followed to the interface along any field there.", "check_against_measurements": {"summary": "The valence offsets were compared with published measurements on 103 pairs, whatever face was measured, and the conduction offsets on 40, many of them derived from measured gaps. They were 0.91 and 0.93 eV off (root mean square). Half of the valence offsets were within 0.38 eV, but 19 missed by over 1 eV, and the worst by 3.9 eV. Sorted afterwards, those with a face that is said to be made neutral by a partly filled plane, or with a warning of a field, did no better than predicting no change, and those with a gap of over 6 eV were about 1.2 eV off. The work and the dipole are unchecked. About a fifth of the library was added after this comparison: most of its magnets, ordered alloys and semimetals, every crystal of over 24 atoms, and those with Pr, Nd or a noble gas.", "properties": {"valence offset": {"bar": "missed, with a mean error in a change of 0.92 eV, against a bar of 0.35 and 1.76 for predicting no change", "least_change_taken_as_resolved": "0.95 eV"}, "conduction offset": {"bar": "missed, with a mean error in a change of 0.70 eV, against a bar of 0.35 and 1.42 for predicting no change", "least_change_taken_as_resolved": "0.95 eV"}}}, "known_limit": "Our DFT code often warns that a k-mesh, which is shifted off Γ, lacks the crystal's symmetry. For 107 bulk crystals with that warning, the HSE06 gaps were within 0.1 eV of VASP's. Its effect on the slabs is untested.", "warnings": ["Nothing tests how far the two crystals would react in time, or whether this interface could be grown. Other faces, endings or oxygen contents can give very different values."], "caution": "Some of these results are doubtful; see the notes after them.", "substrate": {"formula": "Na4OI2", "space_group": "I4/mmm", "lattice_lengths_A": [4.601, 4.601, 15.753], "face": "(001)", "cells_in_the_ending": 1, "outer_planes_before_relaxing": "NaI, Na₂O at 2.4 Å", "on_the_relaxed_bare_face": "each element's outermost atom lies at a depth of 0.0 Å for I, 0.2 Å for Na and 2.4 Å for O", "hse06_gap_eV": 3.72, "r2scan_rvv10_gap_without_spin_orbit_coupling_eV": 3.06, "spin_orbit_coupling_included": true, "bare_ionisation_energy_eV": 5.36, "bare_electron_affinity_eV": 1.63}, "film": {"formula": "LaOF", "space_group": "P4/nmm", "lattice_lengths_A": [4.059, 4.059, 5.797], "face": "(001)", "cells_in_the_ending": 1, "outer_planes_before_relaxing": "F, La at 1.6 Å, O₂ at 2.9 Å (the cut goes through a plane of F₂, and leaves it partly filled, with F)", "on_the_relaxed_bare_face": "each element's outermost atom lies at a depth of 0.0 Å for F, 1.3 Å for La and 2.4 Å for O", "note": "The lattice lengths are the unstrained crystal's, and the bare levels the strained film's.", "hse06_gap_eV": 6.39, "r2scan_rvv10_gap_without_spin_orbit_coupling_eV": 5.02, "spin_orbit_coupling_included": true, "bare_ionisation_energy_eV": 7.59, "bare_electron_affinity_eV": 1.2}, "fit": "5 cells of LaOF(001) on 4 of Na₄OI₂(001), with [2-10] along [010], in 84.7 Å² and 204 atoms; the film is strained by +1.4% and +1.4% in the plane and −1.0% along its normal", "values": {"valence_offset_eV": -1.66, "conduction_offset_eV": 1.01, "work_of_separation_J_per_m2": 0.6, "shortest_distance_across_A": 2.17, "interface_dipole_eV": 0.58, "alignment": "straddling (type I), with the lower conduction edge in Na₄OI₂ and the higher valence edge in Na₄OI₂"}, "standard_errors": {}, "definitions": {"valence_offset_eV": "The film's valence edge less the substrate's.", "conduction_offset_eV": "The film's conduction edge less the substrate's.", "work_of_separation_J_per_m2": "The energy to part the interface into two relaxed slabs, with the film still strained.", "shortest_distance_across_A": "The shortest distance between an atom of the substrate and one of the film.", "interface_dipole_eV": "How far joining raises the film's levels against the substrate's, from where a common vacuum level puts them."}, "search": ["the learned potential PET-MAD, with D3's dispersion, relaxed 32 placings, and has a work of separation of 0.59 J/m² for this one", "Na₄OI₂ ends, before relaxing and in one cell of its face, in NaI, Na₂O at 2.4 Å", "LaOF ends, before relaxing and in one cell of its face, in F, La at 1.6 Å, O₂ at 2.9 Å (the cut goes through a plane of F₂, and leaves it partly filled, with F)"], "other_endings": [], "bonding": "shortest distance across 2.17 Å (F–Na, the film's atom first); contacts within 1.17 times their covalent radii and 0.7 Å of both atoms' shortest: F–Na 5.9 per nm² at 2.17–2.38 Å, La–I 5.9 per nm² at 3.58–3.81 Å", "structure": {"cell_A": [[9.203, 0.0, 0.0], [0.0, 9.203, 0.0], [0.0, 0.0, 60.48]], "symbols": "I Na Na Na O Na I I Na Na Na O Na I I Na Na Na O Na I I Na Na Na O Na I I Na Na Na O Na I I Na Na Na O Na I I Na Na Na O Na I I Na Na Na O Na I I Na Na Na O Na I I Na Na Na O Na I I Na Na Na O Na I I Na Na Na O Na I F La O O La F F La O O La F F La O O La F F La O O La F F La O O La F F La O O La F F La O O La F F La O O La F F La O O La F F La O O La F F La O O La F F La O O La F F La O O La F F La O O La F F La O O La F F La O O La F F La O O La F F La O O La F F La O O La F F La O O La F", "substrate_atoms": 84, "positions_from_the_learned_potential_A": [[2.3, 2.3, 7.76], [0.0, 9.2, 7.96], [2.31, 0.0, 10.18], [9.2, 2.3, 10.19], [0.0, 0.0, 10.19], [0.0, 0.0, 12.44], [2.3, 2.3, 12.58], [0.0, 0.0, 15.65], [2.3, 2.3, 15.8], [0.0, 2.3, 18.06], [2.3, 0.0, 18.06], [2.3, 2.3, 18.06], [2.3, 2.3, 20.31], [0.0, 0.0, 20.46], [2.3, 2.3, 23.53], [0.0, 0.0, 23.68], [2.31, 0.02, 25.98], [0.04, 2.32, 26.02], [0.01, 0.01, 25.9], [4.65, 4.56, 28.18], [2.38, 1.95, 28.56], [2.3, 6.9, 7.76], [0.0, 4.6, 7.96], [2.31, 4.61, 10.18], [9.2, 6.9, 10.19], [0.0, 4.6, 10.19], [0.0, 4.6, 12.44], [2.3, 6.9, 12.58], [0.0, 4.6, 15.65], [2.3, 6.9, 15.8], [0.0, 6.9, 18.06], [2.3, 4.6, 18.06], [2.3, 6.9, 18.06], [2.3, 6.9, 20.31], [0.0, 4.6, 20.46], [2.3, 6.9, 23.53], [0.0, 4.6, 23.68], [2.31, 4.6, 25.96], [9.19, 6.91, 25.89], [0.04, 4.62, 25.97], [4.71, 9.15, 28.17], [2.39, 7.03, 28.5], [6.9, 2.3, 7.76], [4.6, 9.2, 7.96], [6.91, 0.0, 10.18], [4.6, 2.3, 10.19], [4.61, 0.0, 10.19], [4.6, 0.0, 12.44], [6.9, 2.3, 12.58], [4.6, 0.0, 15.65], [6.9, 2.3, 15.8], [4.6, 2.3, 18.06], [6.9, 0.0, 18.06], [6.9, 2.3, 18.06], [6.9, 2.3, 20.31], [4.6, 0.0, 20.46], [6.9, 2.3, 23.53], [4.6, 0.0, 23.68], [6.9, 0.02, 25.85], [4.57, 2.29, 25.94], [4.61, 0.03, 25.89], [0.07, 4.86, 28.36], [7.06, 2.41, 28.49], [6.9, 6.9, 7.76], [4.6, 4.6, 7.96], [6.91, 4.61, 10.18], [4.6, 6.9, 10.19], [4.61, 4.6, 10.19], [4.6, 4.6, 12.44], [6.9, 6.9, 12.58], [4.6, 4.6, 15.65], [6.9, 6.9, 15.8], [4.6, 6.9, 18.06], [6.9, 4.6, 18.06], [6.9, 6.9, 18.06], [6.9, 6.9, 20.31], [4.6, 4.6, 20.46], [6.9, 6.9, 23.53], [4.6, 4.6, 23.68], [6.92, 4.57, 25.95], [4.57, 6.9, 25.87], [4.58, 4.57, 25.92], [9.06, 9.15, 28.13], [6.77, 6.93, 27.95], [1.38, 4.68, 52.72], [2.27, 2.82, 51.37], [1.35, 4.66, 49.99], [0.43, 1.9, 50.25], [8.7, 3.74, 48.87], [1.34, 4.66, 47.22], [0.42, 1.9, 47.22], [2.27, 2.82, 45.59], [1.34, 4.66, 44.35], [0.42, 1.9, 44.35], [8.71, 3.74, 43.12], [1.34, 4.66, 41.48], [0.42, 1.9, 41.48], [2.27, 2.82, 39.85], [1.34, 4.66, 38.61], [0.42, 1.9, 38.61], [8.71, 3.74, 37.38], [1.34, 4.66, 35.74], [0.42, 1.9, 35.74], [2.27, 2.78, 34.14], [1.34, 4.66, 32.98], [0.44, 1.88, 32.8], [8.74, 3.87, 31.7], [1.4, 4.39, 30.23], [3.22, 1.0, 52.72], [4.11, 8.34, 51.37], [3.19, 0.98, 49.99], [2.27, 7.42, 50.25], [1.34, 0.06, 48.87], [3.18, 0.98, 47.22], [2.26, 7.42, 47.22], [4.11, 8.34, 45.59], [3.18, 0.98, 44.35], [2.27, 7.42, 44.35], [1.34, 0.06, 43.12], [3.18, 0.98, 41.48], [2.26, 7.42, 41.48], [4.11, 8.34, 39.85], [3.18, 0.98, 38.61], [2.27, 7.42, 38.61], [1.34, 0.06, 37.38], [3.18, 0.98, 35.74], [2.26, 7.42, 35.74], [4.14, 8.32, 34.02], [3.21, 0.96, 32.78], [2.25, 7.41, 32.77], [1.29, 0.02, 31.67], [8.59, 8.88, 30.24], [6.9, 2.84, 52.72], [7.79, 0.98, 51.37], [6.87, 2.82, 49.99], [5.95, 0.06, 50.25], [5.02, 1.9, 48.87], [6.87, 2.82, 47.22], [5.95, 0.06, 47.22], [7.79, 0.98, 45.59], [6.87, 2.82, 44.35], [5.95, 0.06, 44.35], [5.03, 1.9, 43.12], [6.87, 2.82, 41.48], [5.95, 0.06, 41.48], [7.79, 0.98, 39.85], [6.87, 2.82, 38.61], [5.95, 0.06, 38.61], [5.03, 1.9, 37.38], [6.87, 2.82, 35.74], [5.95, 0.06, 35.74], [7.78, 1.0, 34.1], [6.84, 2.84, 32.78], [6.0, 0.09, 32.92], [5.03, 1.91, 31.61], [5.22, 9.01, 30.32], [8.74, 8.36, 52.72], [0.43, 6.5, 51.37], [8.71, 8.34, 49.99], [7.79, 5.58, 50.25], [6.86, 7.42, 48.87], [8.71, 8.34, 47.22], [7.79, 5.58, 47.22], [0.42, 6.5, 45.59], [8.71, 8.34, 44.35], [7.79, 5.58, 44.35], [6.87, 7.42, 43.12], [8.71, 8.34, 41.48], [7.79, 5.58, 41.48], [0.42, 6.5, 39.85], [8.71, 8.34, 38.61], [7.79, 5.58, 38.61], [6.87, 7.42, 37.38], [8.71, 8.34, 35.74], [7.79, 5.58, 35.74], [0.42, 6.52, 34.16], [8.73, 8.34, 32.92], [7.78, 5.61, 32.97], [6.94, 7.48, 31.57], [8.21, 5.71, 30.29], [5.06, 6.52, 52.72], [5.95, 4.66, 51.37], [5.03, 6.5, 49.99], [4.11, 3.74, 50.25], [3.18, 5.58, 48.87], [5.03, 6.5, 47.22], [4.11, 3.74, 47.22], [5.95, 4.66, 45.59], [5.03, 6.5, 44.35], [4.11, 3.74, 44.35], [3.18, 5.58, 43.12], [5.03, 6.5, 41.48], [4.11, 3.74, 41.48], [5.95, 4.66, 39.85], [5.03, 6.5, 38.61], [4.11, 3.74, 38.61], [3.18, 5.58, 37.38], [5.03, 6.5, 35.74], [4.11, 3.74, 35.74], [5.93, 4.69, 34.09], [5.04, 6.5, 32.74], [4.06, 3.71, 32.94], [3.13, 5.45, 31.65], [4.68, 4.12, 30.31]], "relaxed_positions_A": [[2.3, 2.3, 7.76], [0.0, 9.2, 7.96], [2.31, 0.0, 10.18], [9.2, 2.3, 10.19], [0.0, 0.0, 10.19], [0.0, 0.0, 12.44], [2.3, 2.3, 12.58], [0.0, 0.0, 15.65], [2.3, 2.3, 15.8], [0.0, 2.3, 18.06], [2.3, 0.0, 18.06], [2.3, 2.3, 18.06], [2.3, 2.3, 20.31], [0.0, 0.0, 20.46], [2.3, 2.3, 23.53], [0.0, 0.0, 23.68], [2.31, 0.01, 25.99], [0.04, 2.32, 26.04], [0.01, 0.02, 25.91], [4.66, 4.54, 28.19], [2.39, 1.92, 28.66], [2.3, 6.9, 7.76], [0.0, 4.6, 7.96], [2.31, 4.61, 10.18], [9.2, 6.9, 10.19], [0.0, 4.6, 10.19], [0.0, 4.6, 12.44], [2.3, 6.9, 12.58], [0.0, 4.6, 15.65], [2.3, 6.9, 15.8], [0.0, 6.9, 18.06], [2.3, 4.6, 18.06], [2.3, 6.9, 18.06], [2.3, 6.9, 20.31], [0.0, 4.6, 20.46], [2.3, 6.9, 23.53], [0.0, 4.6, 23.68], [2.31, 4.6, 25.97], [9.2, 6.91, 25.89], [0.05, 4.61, 25.99], [4.73, 9.16, 28.18], [2.4, 7.02, 28.52], [6.9, 2.3, 7.76], [4.6, 9.2, 7.96], [6.91, 0.0, 10.18], [4.6, 2.3, 10.19], [4.61, 0.0, 10.19], [4.6, 0.0, 12.44], [6.9, 2.3, 12.58], [4.6, 0.0, 15.65], [6.9, 2.3, 15.8], [4.6, 2.3, 18.06], [6.9, 0.0, 18.06], [6.9, 2.3, 18.06], [6.9, 2.3, 20.31], [4.6, 0.0, 20.46], [6.9, 2.3, 23.53], [4.6, 0.0, 23.68], [6.9, 0.02, 25.85], [4.58, 2.28, 25.93], [4.6, 0.03, 25.9], [0.07, 4.88, 28.36], [7.09, 2.41, 28.59], [6.9, 6.9, 7.76], [4.6, 4.6, 7.96], [6.91, 4.61, 10.18], [4.6, 6.9, 10.19], [4.61, 4.6, 10.19], [4.6, 4.6, 12.44], [6.9, 6.9, 12.58], [4.6, 4.6, 15.65], [6.9, 6.9, 15.8], [4.6, 6.9, 18.06], [6.9, 4.6, 18.06], [6.9, 6.9, 18.06], [6.9, 6.9, 20.31], [4.6, 4.6, 20.46], [6.9, 6.9, 23.53], [4.6, 4.6, 23.68], [6.92, 4.57, 25.97], [4.57, 6.9, 25.89], [4.58, 4.56, 25.93], [9.05, 9.12, 28.14], [6.77, 6.93, 27.97], [1.37, 4.68, 52.72], [2.26, 2.82, 51.37], [1.34, 4.66, 49.99], [0.42, 1.9, 50.25], [8.69, 3.74, 48.88], [1.33, 4.66, 47.23], [0.41, 1.9, 47.23], [2.26, 2.82, 45.59], [1.33, 4.66, 44.36], [0.41, 1.9, 44.36], [8.7, 3.74, 43.12], [1.33, 4.66, 41.49], [0.41, 1.9, 41.49], [2.26, 2.82, 39.85], [1.33, 4.66, 38.62], [0.41, 1.9, 38.62], [8.7, 3.74, 37.38], [1.33, 4.66, 35.75], [0.41, 1.9, 35.75], [2.26, 2.78, 34.15], [1.32, 4.65, 33.0], [0.43, 1.88, 32.81], [8.73, 3.88, 31.7], [1.37, 4.41, 30.25], [3.21, 1.0, 52.72], [4.1, 8.34, 51.37], [3.18, 0.98, 49.99], [2.26, 7.42, 50.25], [1.33, 0.06, 48.88], [3.18, 0.98, 47.23], [2.26, 7.42, 47.23], [4.1, 8.34, 45.59], [3.17, 0.98, 44.36], [2.26, 7.42, 44.36], [1.33, 0.06, 43.12], [3.18, 0.98, 41.49], [2.26, 7.42, 41.49], [4.1, 8.34, 39.85], [3.17, 0.98, 38.62], [2.26, 7.42, 38.62], [1.33, 0.06, 37.38], [3.18, 0.98, 35.75], [2.26, 7.42, 35.75], [4.13, 8.32, 34.02], [3.2, 0.96, 32.78], [2.24, 7.41, 32.78], [1.28, 0.03, 31.67], [8.6, 8.85, 30.24], [6.89, 2.84, 52.72], [7.78, 0.98, 51.37], [6.86, 2.82, 49.99], [5.94, 0.06, 50.25], [5.01, 1.9, 48.88], [6.86, 2.82, 47.23], [5.94, 0.06, 47.23], [7.78, 0.98, 45.59], [6.86, 2.82, 44.36], [5.94, 0.06, 44.36], [5.02, 1.9, 43.12], [6.86, 2.82, 41.49], [5.94, 0.06, 41.49], [7.78, 0.98, 39.85], [6.86, 2.82, 38.62], [5.94, 0.06, 38.62], [5.02, 1.9, 37.38], [6.86, 2.82, 35.75], [5.94, 0.06, 35.75], [7.77, 1.0, 34.11], [6.83, 2.84, 32.79], [5.99, 0.09, 32.92], [5.02, 1.92, 31.61], [5.22, 9.01, 30.33], [8.73, 8.36, 52.72], [0.42, 6.5, 51.37], [8.7, 8.34, 49.99], [7.78, 5.58, 50.25], [6.85, 7.42, 48.88], [8.7, 8.34, 47.23], [7.78, 5.58, 47.23], [0.41, 6.5, 45.59], [8.7, 8.34, 44.36], [7.78, 5.58, 44.36], [6.86, 7.42, 43.12], [8.7, 8.34, 41.49], [7.78, 5.58, 41.49], [0.41, 6.5, 39.85], [8.7, 8.34, 38.62], [7.78, 5.58, 38.62], [6.86, 7.42, 37.38], [8.7, 8.34, 35.75], [7.78, 5.58, 35.75], [0.41, 6.52, 34.18], [8.71, 8.34, 32.93], [7.77, 5.62, 32.98], [6.94, 7.49, 31.56], [8.19, 5.71, 30.31], [5.05, 6.52, 52.72], [5.94, 4.66, 51.37], [5.02, 6.5, 49.99], [4.1, 3.74, 50.25], [3.17, 5.58, 48.88], [5.02, 6.5, 47.23], [4.1, 3.74, 47.23], [5.94, 4.66, 45.59], [5.01, 6.5, 44.36], [4.1, 3.74, 44.36], [3.17, 5.58, 43.12], [5.02, 6.5, 41.49], [4.1, 3.74, 41.49], [5.94, 4.66, 39.85], [5.01, 6.5, 38.62], [4.1, 3.74, 38.62], [3.17, 5.58, 37.38], [5.02, 6.5, 35.75], [4.1, 3.74, 35.75], [5.92, 4.69, 34.09], [5.02, 6.5, 32.74], [4.04, 3.71, 32.95], [3.12, 5.43, 31.65], [4.66, 4.12, 30.32]], "largest_force_eV_per_A": 0.066}, "notes_on_the_results": {"warnings": ["LaOF's bare levels, and so the dipole, are those of its partly filled plane, and may be far from a real surface's. So may the line-up, where the crystals hardly bond.", "The joined cell has rearranged, moving an atom of F in LaOF by 3.2 Å, and another search could end elsewhere."]}, "run_times": ["structure search with the learned potential PET-MAD and D3 (204 atoms): 357 s on 16 vCPUs (AMD EPYC).", "r²SCAN+rVV10 potentials and edges of a bulk crystal in our DFT code, 2 runs (6 to 7 atoms): 4 to 6 s each on 16 vCPUs (AMD EPYC, Intel Xeon).", "HSE06 band edges of a bulk crystal in our DFT code, 2 runs (6 to 7 atoms): 8 to 10 s each on 16 vCPUs (AMD EPYC).", "r²SCAN+rVV10 relaxation of a slab in our DFT code, 3 runs (84 to 204 atoms): 21 to 878 s each on 16 vCPUs (AMD EPYC, Intel Xeon).", "r²SCAN+rVV10 single point of a slab in our DFT code, 3 runs (84 to 204 atoms): 16 to 219 s each on 16 vCPUs (AMD EPYC, Intel Xeon)."]}